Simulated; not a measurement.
{"series": "On the (110) face of a rutile dioxide, B(CH₃)₃ converts the oxide: a metal atom leaves with CH₃ ligands, and the rest of the reagent stays", "what_changes": "the compound", "about": "These values are gathered from the members' own records, and the series may have further members that aren't given here. A pair of members is compared in the methods that have both. The methods disagree on it if two put it in opposite orders, each by more than any stated margin, and it's otherwise too close to tell if one is within that margin. Signs are counted likewise. A percentage is null where the mean size is within the margin. Agreement between methods doesn't show that they're right.", "quantities": [{"quantity": "the energy of the conversion, in eV", "methods_and_checks": ["A model of a step in thermal atomic layer etching. Materials and reagents are varied systematically, so this pair needn't be a known or workable etch. Each value is the energy of its equation's right side less the left, so a large positive one is a very unfavourable step. What isn't in square brackets is a gas. Each gas is the one written molecule, though some would condense or form dimers, as those of Al and Ga do strongly. A conversion counts from the free reagent and the bare surface, so it includes the binding of all that stays. The merely adsorbed reagent may lie far lower, so a negative value doesn't show that the oxide is etched. Plane-wave PAW DFT, with no zero-point terms. Learned potentials proposed the structures, r²SCAN+rVV10 converged them, and any other method is a single point on those. RPBE has no dispersion term, so can put a state that dispersion binds, as it does a large adsorbed molecule, far too high. This sort of step hasn't been checked against measurements on surfaces. With two or more ligands on the atom, one search alone can miss a far lower form. "], "members": [{"member": "SnO₂", "note": "[surface] + 2 B(CH₃)₃ → [converted surface, 2 CH₃] + Sn(CH₃)₄. By a learned potential, the surface with 2 B in place of its Sn atom, and 2 CH₃ adsorbed is metastable by about 0.9 eV. Its own record lists a doubt.", "r²SCAN+rVV10": -3.25, "HSE06-D3(BJ)": -3.51, "rev-vdW-DF2": -3.42, "RPBE": -2.4, "ωB97M-V": -3.76}, {"member": "TiO₂", "note": "[surface] + 2 B(CH₃)₃ → [converted surface, 2 CH₃] + Ti(CH₃)₄. By a learned potential, the surface with 2 B in place of its Ti atom, and 2 CH₃ adsorbed is metastable by about 0.9 eV. Its own record lists a doubt.", "r²SCAN+rVV10": 2.69, "HSE06-D3(BJ)": 2.67, "rev-vdW-DF2": 2.68, "RPBE": 2.94, "ωB97M-V": 2.43}], "agreement": {"margin": 0.03, "all methods but RPBE": {"on_each_member's_sign": {"agree": 2, "disagree": 0}, "on_each_pair's_order": {"agree": 1, "disagree": 0}}, "all methods": {"on_each_member's_sign": {"agree": 2, "disagree": 0}, "on_each_pair's_order": {"agree": 1, "disagree": 0}}, "HSE06-D3(BJ) against r²SCAN+rVV10": {"on_each_member's_sign": {"agree": 2, "disagree": 0}, "on_each_pair's_order": {"agree": 1, "disagree": 0}, "mean_difference": -0.14, "mean_absolute_difference_as_percent_of_the_mean_size": 4.7, "mean_absolute_difference_in_changes_between_members_as_percent_of_their_mean_size": 4.0}, "rev-vdW-DF2 against r²SCAN+rVV10": {"on_each_member's_sign": {"agree": 2, "disagree": 0}, "on_each_pair's_order": {"agree": 1, "disagree": 0}, "mean_difference": -0.09, "mean_absolute_difference_as_percent_of_the_mean_size": 3.0, "mean_absolute_difference_in_changes_between_members_as_percent_of_their_mean_size": 2.7}, "ωB97M-V against r²SCAN+rVV10": {"on_each_member's_sign": {"agree": 2, "disagree": 0}, "on_each_pair's_order": {"agree": 1, "disagree": 0}, "mean_difference": -0.385, "mean_absolute_difference_as_percent_of_the_mean_size": 13.0, "mean_absolute_difference_in_changes_between_members_as_percent_of_their_mean_size": 4.2}, "RPBE against r²SCAN+rVV10": {"on_each_member's_sign": {"agree": 2, "disagree": 0}, "on_each_pair's_order": {"agree": 1, "disagree": 0}, "mean_difference": 0.55, "mean_absolute_difference_as_percent_of_the_mean_size": 18.5, "mean_absolute_difference_in_changes_between_members_as_percent_of_their_mean_size": 10.1}}}]}